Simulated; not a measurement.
{"material": "Fd-3m NdMg₂(100) on I-42d CdGeAs₂(101)", "family": "metals on semiconductors and insulators", "design": {"substrate": "CdGeAs2", "film": "NdMg2", "fit": 1}, "method": "One abrupt interface between two stoichiometric slabs in vacuum, at 0 K, with the film strained to the substrate. Indices are on the axes of each space group's standard setting. Each crystal was relaxed beforehand in r²SCAN+rVV10 in VASP. The learned potential PET-MAD ranked its faces and endings, and with D3 chose the arrangement, and but for magnetic metals and some other magnets set the film's thinning and inner displacements and each slab's far face, which DFT holds as they are. r²SCAN+rVV10 in our DFT code (PAW, 480 eV, dipole correction) relaxed up to 6 Å on each side of the interface, and the same atoms of each slab alone, for up to three pairs of endings. The values are those of the pair with the highest work of separation less the cost of its two cuts, which is the potential's less what the bare slabs gain in DFT. Band edges are those of the unstrained bulk crystals in HSE06, plus any spin–orbit shift from r²SCAN in VASP, lined up by the atoms' potentials in each slab's middle, and followed to the interface along any field there.", "check_against_measurements": {"summary": "The barriers were compared with published measurements on 249 pairs, whatever face was measured and with a pair's two barriers related by its measured gap, and were 0.45 eV off for electrons and 0.53 for holes (root mean square), with the largest misses on wide gaps. Their differences between two substrates under one metal beat predicting none, though for electrons only narrowly without the gaps of over 5 eV, but those between two metals on one substrate didn't: they were 0.44 eV off against 0.38, though 70% of those measured at 0.2 eV or more had the right sign. The works were compared with those of 62 pairs, mostly from liquid drops on ceramics or glass and then raised by 28% (the median by which the solid metals' calculated surface energies exceed their liquids' measured surface tensions), and were 0.76 J/m² too high on average, most of all on nitrides, SiC and diamond, and their differences were worse than predicting none (1.04 against 0.54 J/m²). The dipole is unchecked. Where two metals' barriers were calculated to differ by 0.65 eV or more, the measured difference was typically a third of that, so a ranking of metals is the calculation's, and may not hold in real contacts. The 25 electron barriers that were calculated at 0.6 eV or less, with 1.5 eV or more for holes, were 0.5 eV too low on average. About a fifth of the library was added after this comparison: most of its magnets, ordered alloys and semimetals, every crystal of over 24 atoms, and those with Pr, Nd or a noble gas. Eleven electron barriers with those metals, seven of them Cr's, were then 0.77 eV off, or 0.43 without Cr on BN, which was 2.2 eV too low. Three more were stopped unfinished.", "properties": {"electron barrier": {"bar": "missed, with an error in a change of substrate of 0.63 eV, against a bar of 0.40 and 1.31 for predicting no change", "least_change_taken_as_resolved": "0.65 eV"}, "hole barrier": {"bar": "missed, with an error in a change of substrate of 0.80 eV, against a bar of 0.40 and 1.71 for predicting no change", "least_change_taken_as_resolved": "0.8 eV"}}, "failed": {"a barrier's change between two metals on one substrate": "an error of 0.44 eV, against a bar of 0.40 and 0.38 for predicting no change", "work of separation": "an error in a change of 1.04 J/m², against a bar of 0.45 and 0.54 for predicting no change"}}, "known_limit": "Against measurements of liquid metals on crystals with a gap, this method's works of separation did worse than predicting no change. They are those of ideal, clean faces, and can be many times the measured ones, above all on diamond, SiC and nitrides. Our DFT code often warns that a k-mesh, which is shifted off Γ, lacks the crystal's symmetry. For 107 bulk crystals with that warning, the HSE06 gaps were within 0.1 eV of VASP's. Its effect on the slabs is untested.", "warnings": ["The 4f electrons of Nd are held in the core, as for a trivalent atom, by pslibrary's PAW files with an added f projector that was set by agreement with VASP.", "Nothing tests how far the two crystals would react in time, or whether this interface could be grown. Other faces, endings or oxygen contents can give very different values."], "caution": "Some of these results are doubtful; see the notes after them.", "substrate": {"formula": "CdGeAs2", "space_group": "I-42d", "lattice_lengths_A": [5.96, 5.96, 11.266], "face": "(101)", "cells_in_the_ending": 2, "outer_planes_before_relaxing": "Cd, As at 0.7 Å, Cd at 1.3 Å, As₂ at 2.1 Å", "on_the_relaxed_bare_face": "each element's outermost atom lies at a depth of 0.0 Å for As, 0.5 Å for Cd and 2.1 Å for Ge", "hse06_gap_eV": 0.45, "r2scan_rvv10_gap_without_spin_orbit_coupling_eV": 0.15, "spin_orbit_coupling_included": true, "bare_ionisation_energy_eV": 4.88, "bare_electron_affinity_eV": 4.42}, "film": {"formula": "NdMg2", "space_group": "Fd-3m", "lattice_lengths_A": [8.653, 8.653, 8.653], "face": "(100)", "cells_in_the_ending": 1, "outer_planes_before_relaxing": "Nd, Mg₂ at 1.1 Å, Nd at 2.2 Å", "on_the_relaxed_bare_face": "each element's outermost atom lies at a depth of 0.0 Å for Nd and 0.7 Å for Mg", "note": "The lattice lengths are the unstrained crystal's, and the bare levels the strained film's.", "bare_work_function_eV": 3.03}, "fit": "2 cells of NdMg₂(100) on 2 of CdGeAs₂(101), with [011] along [010], in 76.0 Å² and 116 atoms; the film is strained by +4.2% and −2.6% in the plane and −0.6% along its normal", "values": {"electron_barrier_eV": 0.2, "hole_barrier_eV": 0.26, "work_of_separation_J_per_m2": 2.28, "shortest_distance_across_A": 2.62, "interface_dipole_eV": -1.59}, "standard_errors": {"work_of_separation_J_per_m2": 0.02, "electron_barrier_eV": 0.2, "hole_barrier_eV": 0.2, "interface_dipole_eV": 0.24}, "definitions": {"electron_barrier_eV": "The substrate's conduction edge less the Fermi level.", "hole_barrier_eV": "The Fermi level less the substrate's valence edge.", "work_of_separation_J_per_m2": "The energy to part the interface into two relaxed slabs, with the film still strained.", "shortest_distance_across_A": "The shortest distance between an atom of the substrate and one of the film.", "interface_dipole_eV": "How far joining raises the film's levels against the substrate's, from where a common vacuum level puts them.", "standard_errors": "Rough allowances for tied endings, a field in a slab, charge in r²SCAN's bands or a semimetal's gap on the k-mesh. They aren't statistical, and leave out the method's own error."}, "search": ["the learned potential PET-MAD, with D3's dispersion, relaxed 32 placings of 3 pairs of endings, and has a work of separation of 2.37 J/m² for this one", "CdGeAs₂(101) is made neutral by a partly filled outer plane, and ends, before relaxing and in 2 cells of its face, in Cd, As at 0.7 Å, Cd at 1.3 Å, As₂ at 2.1 Å", "NdMg₂ ends, before relaxing and in one cell of its face, in Nd, Mg₂ at 1.1 Å, Nd at 2.2 Å", "the potential has no spin, and was given La in place of Nd"], "other_endings": ["in the same DFT with NdMg₂ ending in Mg, Nd at 1.1 Å, Mg₂ at 2.2 Å (the cut goes through a plane of Mg₂, and leaves it partly filled, with Mg), which ranks 0.02 J/m² behind: electron barrier 0.11 eV, hole barrier 0.34 eV, dipole −1.31 eV and work of separation 2.33 J/m², with a bare work function of 3.23 eV for NdMg₂ and Mg–As nearest across (its joined cell's furthest atom, of Ge, moved 3.63 Å; less sure, for charge in r²SCAN's own bands, a rearranged joined cell and the start of a reaction or of mixing)", "in the same DFT with NdMg₂ ending in Mg₂, Nd at 1.1 Å, Mg₂ at 2.2 Å, which ranks 0.63 J/m² behind: electron barrier −0.08 eV, hole barrier 0.54 eV, dipole −0.87 eV and work of separation 1.66 J/m², with a bare work function of 3.47 eV for NdMg₂ and Mg–As nearest across (its joined cell's furthest atom, of Cd, moved 1.09 Å; less sure, for charge in r²SCAN's own bands and a negative barrier)", "another pair of endings ties with the first, in this ranking or in the potential's alone, so its values could have come first"], "bonding": "shortest distance across 2.62 Å (Mg–As, the film's atom first); contacts within 1.17 times their covalent radii and 0.7 Å of both atoms' shortest: Mg–As 7.9 per nm² at 2.62–2.92 Å, Nd–As 11.8 per nm² at 2.80–3.24 Å, Mg–Cd 3.9 per nm² at 2.88–3.09 Å, Nd–Ge 3.9 per nm² at 2.98–3.43 Å, Nd–Cd 2.6 per nm² at 3.37–3.50 Å", "structure": {"cell_A": [[5.96, 0.0, 0.0], [0.0, 12.745, 0.0], [0.0, 0.0, 51.84]], "symbols": "Cd As Cd As As Ge Ge As As Ge Ge As As Cd Cd As As Cd Cd As As Ge Ge As As Ge Ge As As Cd Cd As As Cd Cd As As Ge Ge As As Ge Ge As As Cd Cd As As Cd Cd As As Ge Ge As As Ge Ge As As Cd Cd As As Cd Cd As As Ge Ge As As Ge Ge As As Cd As Cd Mg Mg Nd Mg Mg Nd Mg Mg Nd Mg Mg Nd Mg Mg Nd Mg Mg Nd Mg Mg Nd Mg Mg Nd Mg Mg Nd Mg Mg Nd Mg Mg Nd Mg Mg Nd", "substrate_atoms": 80, "positions_from_the_learned_potential_A": [[2.91, 5.74, 7.16], [0.98, 7.26, 6.68], [2.51, 9.0, 7.95], [1.27, 11.3, 8.21], [4.72, 4.45, 8.37], [2.65, 0.14, 9.36], [0.04, 6.52, 8.8], [4.61, 8.47, 9.48], [1.61, 2.26, 9.17], [5.91, 10.43, 10.09], [3.03, 4.04, 10.13], [4.54, 12.38, 10.7], [1.52, 5.92, 10.68], [0.11, 1.72, 11.35], [2.96, 7.97, 11.47], [1.3, 9.92, 12.08], [4.32, 3.53, 12.12], [2.98, 11.85, 12.76], [5.96, 5.48, 12.76], [1.49, 1.13, 13.57], [4.47, 7.5, 13.57], [2.98, 2.99, 14.07], [5.96, 9.36, 14.07], [4.64, 11.3, 14.73], [1.66, 4.93, 14.73], [5.96, 0.5, 15.39], [2.98, 6.87, 15.39], [4.47, 2.36, 15.9], [1.49, 8.73, 15.9], [5.96, 4.38, 16.71], [2.98, 10.76, 16.71], [1.32, 12.7, 17.37], [4.3, 6.33, 17.37], [2.98, 1.89, 18.02], [5.96, 8.27, 18.02], [1.49, 3.92, 18.83], [4.47, 10.29, 18.83], [2.98, 5.78, 19.34], [5.96, 12.15, 19.34], [4.64, 1.35, 20.0], [1.66, 7.72, 20.0], [5.96, 3.29, 20.66], [2.98, 9.66, 20.66], [4.47, 5.15, 21.17], [1.49, 11.52, 21.17], [5.96, 7.17, 21.98], [2.98, 0.8, 21.98], [1.32, 2.74, 22.63], [4.3, 9.11, 22.63], [2.98, 4.68, 23.29], [5.96, 11.05, 23.29], [1.49, 6.7, 24.1], [4.47, 0.33, 24.1], [2.98, 8.56, 24.61], [5.96, 2.19, 24.61], [4.64, 4.13, 25.27], [1.66, 10.51, 25.27], [5.96, 6.07, 25.93], [2.98, 12.45, 25.93], [4.47, 7.94, 26.43], [1.49, 1.56, 26.43], [5.96, 9.96, 27.24], [2.98, 3.59, 27.24], [1.3, 5.53, 28.01], [4.3, 11.88, 27.85], [3.12, 7.39, 28.68], [5.8, 1.18, 28.39], [1.51, 9.38, 29.29], [4.54, 3.25, 29.33], [2.91, 11.3, 29.74], [0.11, 5.0, 30.16], [4.65, 6.88, 30.98], [1.64, 0.59, 30.25], [0.43, 8.89, 31.48], [3.51, 1.96, 31.06], [2.67, 9.57, 33.19], [2.9, 3.42, 32.93], [4.62, 10.71, 31.54], [4.87, 0.44, 32.54], [0.24, 3.38, 32.49], [0.31, 6.53, 45.16], [3.27, 6.53, 45.16], [1.79, 9.71, 44.19], [4.77, 4.91, 43.11], [4.77, 8.15, 43.11], [1.79, 6.53, 42.07], [3.28, 9.71, 40.94], [0.31, 9.72, 40.95], [4.77, 6.53, 39.91], [1.79, 8.12, 38.78], [1.79, 4.94, 38.77], [4.83, 9.68, 37.59], [0.22, 6.54, 36.49], [3.23, 6.51, 36.47], [1.55, 9.65, 35.8], [4.73, 4.98, 34.33], [4.79, 8.12, 34.0], [1.87, 6.48, 32.48], [0.31, 0.15, 45.16], [3.27, 0.16, 45.16], [1.79, 3.34, 44.19], [4.77, 11.28, 43.11], [4.77, 1.78, 43.11], [1.79, 0.16, 42.07], [3.28, 3.34, 40.94], [0.31, 3.35, 40.95], [4.77, 0.16, 39.91], [1.79, 1.75, 38.78], [1.79, 11.31, 38.77], [4.78, 3.38, 37.73], [0.24, 0.16, 36.59], [3.22, 0.17, 36.63], [1.65, 3.4, 35.59], [4.64, 11.19, 34.56], [4.63, 1.94, 34.64], [1.82, 12.61, 33.08]], "relaxed_positions_A": [[2.91, 5.74, 7.16], [0.98, 7.26, 6.68], [2.51, 9.0, 7.95], [1.27, 11.3, 8.21], [4.72, 4.45, 8.37], [2.65, 0.14, 9.36], [0.04, 6.52, 8.8], [4.61, 8.47, 9.48], [1.61, 2.26, 9.17], [5.91, 10.43, 10.09], [3.03, 4.04, 10.13], [4.54, 12.38, 10.7], [1.52, 5.92, 10.68], [0.11, 1.72, 11.35], [2.96, 7.97, 11.47], [1.3, 9.92, 12.08], [4.32, 3.53, 12.12], [2.98, 11.85, 12.76], [5.96, 5.48, 12.76], [1.49, 1.13, 13.57], [4.47, 7.5, 13.57], [2.98, 2.99, 14.07], [5.96, 9.36, 14.07], [4.64, 11.3, 14.73], [1.66, 4.93, 14.73], [5.96, 0.5, 15.39], [2.98, 6.87, 15.39], [4.47, 2.36, 15.9], [1.49, 8.73, 15.9], [5.96, 4.38, 16.71], [2.98, 10.76, 16.71], [1.32, 12.7, 17.37], [4.3, 6.33, 17.37], [2.98, 1.89, 18.02], [5.96, 8.27, 18.02], [1.49, 3.92, 18.83], [4.47, 10.29, 18.83], [2.98, 5.78, 19.34], [5.96, 12.15, 19.34], [4.64, 1.35, 20.0], [1.66, 7.72, 20.0], [5.96, 3.29, 20.66], [2.98, 9.66, 20.66], [4.47, 5.15, 21.17], [1.49, 11.52, 21.17], [5.96, 7.17, 21.98], [2.98, 0.8, 21.98], [1.32, 2.74, 22.63], [4.3, 9.11, 22.63], [2.98, 4.68, 23.29], [5.96, 11.05, 23.29], [1.49, 6.7, 24.1], [4.47, 0.33, 24.1], [2.98, 8.56, 24.61], [5.96, 2.19, 24.61], [4.64, 4.13, 25.27], [1.66, 10.51, 25.27], [5.96, 6.07, 25.93], [2.98, 12.45, 25.93], [4.47, 7.94, 26.43], [1.49, 1.56, 26.43], [5.96, 9.96, 27.24], [2.98, 3.59, 27.24], [1.29, 5.53, 27.98], [4.29, 11.89, 27.86], [3.05, 7.41, 28.6], [5.84, 1.18, 28.44], [1.48, 9.4, 29.32], [4.58, 3.27, 29.35], [2.92, 11.3, 29.77], [0.12, 5.06, 30.13], [4.57, 6.92, 30.78], [1.69, 0.6, 30.34], [0.33, 8.72, 31.42], [3.55, 1.96, 31.08], [2.67, 9.62, 33.21], [2.96, 3.48, 32.96], [4.65, 10.68, 31.59], [4.89, 0.41, 32.6], [0.28, 3.58, 32.5], [0.27, 6.66, 45.18], [3.23, 6.67, 45.18], [1.74, 9.84, 44.21], [4.73, 5.04, 43.14], [4.73, 8.29, 43.14], [1.75, 6.67, 42.09], [3.24, 9.85, 40.97], [0.27, 9.85, 40.97], [4.73, 6.66, 39.93], [1.75, 8.25, 38.8], [1.75, 5.07, 38.79], [4.74, 9.87, 37.71], [0.23, 6.7, 36.57], [3.22, 6.66, 36.53], [1.62, 9.84, 35.8], [4.72, 5.06, 34.44], [4.84, 8.24, 34.08], [2.12, 6.55, 32.41], [0.27, 0.29, 45.18], [3.23, 0.29, 45.18], [1.74, 3.47, 44.21], [4.73, 11.41, 43.14], [4.73, 1.91, 43.14], [1.75, 0.29, 42.09], [3.24, 3.48, 40.97], [0.27, 3.48, 40.97], [4.73, 0.29, 39.93], [1.75, 1.88, 38.8], [1.75, 11.44, 38.79], [4.72, 3.47, 37.75], [0.24, 0.32, 36.64], [3.19, 0.28, 36.67], [1.67, 3.53, 35.57], [4.65, 11.26, 34.59], [4.63, 2.04, 34.64], [1.82, 12.57, 33.15]], "largest_force_eV_per_A": 0.067}, "notes_on_the_results": {"warnings": ["CdGeAs₂'s bare levels, and so the dipole, are those of its partly filled plane, and may be far from a real surface's. So may the line-up, where the crystals hardly bond.", "The Fermi level has reached r²SCAN's own conduction band, whose carriers hold it back, so the barriers are less sure. The edges are read just behind the relaxed atoms.", "The joined cell has rearranged, moving an atom of Cd in CdGeAs₂ by 2.6 Å, and another search could end elsewhere."]}, "run_times": ["structure search with the learned potential PET-MAD and D3 (116 atoms): 259 s on 16 vCPUs (Intel Xeon).", "r²SCAN+rVV10 potentials and edges of a bulk crystal in our DFT code (8 atoms): 8 s on 16 vCPUs (AMD EPYC).", "HSE06 band edges of a bulk crystal in our DFT code (8 atoms): 21 s on 16 vCPUs (AMD EPYC).", "r²SCAN+rVV10 relaxation of a slab in our DFT code, 7 runs (36 to 116 atoms): 41 to 1,355 s each on 16 vCPUs (AMD EPYC, Intel Xeon).", "r²SCAN+rVV10 single point of a slab in our DFT code, 6 runs (36 to 116 atoms): 52 to 574 s each on 16 vCPUs (AMD EPYC, Intel Xeon).", "r²SCAN+rVV10 single point of a slab in our DFT code (116 atoms): 454 s on 60 vCPUs (Intel Xeon)."]}